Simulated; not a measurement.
{"series": "Adsorption of compounds of Ta on Si(100)-(2×1), with one F on each dimer atom", "what_changes": "the ligands", "about": "These values are gathered from the members' own records, and the series may have further members that aren't given here. A pair of members is compared in the methods that have both. The methods disagree on it if two put it in opposite orders, each by more than any stated margin, and it's otherwise too close to tell if one is within that margin. Signs are counted likewise. A percentage is null where the mean size is within the margin. Agreement between methods doesn't show that they're right.", "quantities": [{"quantity": "adsorption energy, in eV", "methods_and_checks": ["Plane-wave PAW DFT, with one adsorbate in a periodic slab's cell. A learned potential proposed the poses, r²SCAN+rVV10 relaxed the best, and the other functionals took its lowest structure, which they relaxed again on metals and left as it was elsewhere, so another form may be lower in them. Each value is for the lowest structure found in which the adsorbate stays whole, counted from the clean slab and the free adsorbate, and is negative for binding. A member that reacted in every start, or in effect in its lowest structure, is missing. Reactions weren't searched for and no barrier was calculated, so a member with no remark on a lower product may be only metastable too. Members can also differ in their cell, as each one's coverage shows, and unlike surfaces in their slab's thickness and in how fully they're ended."], "members": [{"member": "TaCl5", "note": "0.8 per nm²; Ta bonded to the surface's F at 2.29 Å; its class is unchecked against measurements", "r²SCAN+rVV10": -0.76, "rev-vdW-DF2": -0.58, "RPBE-D3": -0.35, "HSE06-D3": -0.82, "ωB97M-V": -0.92}, {"member": "Ta(NMe2)5", "note": "0.8 per nm²; Ta bonded to the surface's F at 2.26 Å; the search also met a lower product of a reaction, at -1.61 eV in r²SCAN+rVV10; its class is unchecked against measurements", "r²SCAN+rVV10": -0.99, "rev-vdW-DF2": -0.8, "RPBE-D3": -0.5, "HSE06-D3": -0.9, "ωB97M-V": -1.21}, {"member": "Ta(NtBu)(NEt2)3", "note": "0.4 per nm²; Ta bonded to the surface's F at 2.32 Å; the search also met a lower product of a reaction, at -1.51 eV in r²SCAN+rVV10; its class is unchecked against measurements", "r²SCAN+rVV10": -1.01, "rev-vdW-DF2": -0.8, "HSE06-D3": -0.93, "ωB97M-V": -1.2}]}]}